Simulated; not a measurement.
{"property": "how strain changes a point defect's energies", "host": "wurtzite ZnO", "formula": "ZnO", "defect": "a vacancy of Zn", "symbol": "v_Zn", "method": "Plane-wave PAW DFT, in a supercell of 300 sites with one k-point at Γ, Gaussian smearing of 0.01 eV and no symmetry, at 0 K and without vibrations, dispersion or spin–orbit coupling. Each charge starts from its own lowest site, structure and spin, which a search of many sites, rebonded shapes and random moves had found in r²SCAN and HSE06, without strain and with an older build. HSE06 relaxed the atoms to 0.005 eV/Å without strain, and to 0.01 at each strain of the series. DD-r²SCAN, r²SCAN and HSEsol each moved the atoms again, without strain. Each method has its own lattice and elastic constants, and its cutoff's middle is 510 eV in HSE06, 570 eV in DD-r²SCAN, 570 eV in r²SCAN and 570 eV in HSEsol. DD-r²SCAN is a dielectric-dependent global hybrid on r²SCAN, whose 23.1% of exact exchange is the inverse of r²SCAN's optical permittivity. Each relaxed cell was searched for lower electronic states, with an open shell's net spin held. A strained one starts from the unstrained structure and magnetic order, so another form may come lower under strain. Dipoles come from the stress less the perfect supercell's, averaged over the defect's own symmetry. Charged formation energies have Kumagai and Oba's correction, with r²SCAN's static permittivity and its slope in the strain. Their dipoles take the band edge's own slope, in place of the program's estimated offset.", "known_error": "Against measurements, and as a share of their mean size, HSE06 missed the volumes of 12 dopants in Si, Ge, GaAs and diamond by 20% on average, the pressure shifts of 16 levels in Si, Ge, GaAs and InP by 19%, and the traceless dipoles of 6 defects in Si and diamond by 26%, with every clear sign right. Most of those levels' shifts are largely the band's own. No other host was checked, and so no oxide or nitride.", "definitions": "Strain and stress are positive in tension. The conventional cell's a lies along x and its b in the plane of x and y, and tensors are listed as xx, yy, zz, yz, xz and xy. The elastic dipole is minus the formation energy's slope in the strain, with the atoms' chemical potentials fixed. The relaxation volume is that energy's slope in the pressure, where 1 Å³ is 6.24 meV/GPa. It's the crystal's change of volume at a fixed number of sites. An atom's listed neighbours are only its nearest, and may leave out bonds that are over about a tenth longer. So these volumes and the series leave out the new site that a vacancy's atom may take elsewhere, which its formation volume and enthalpy would include. A charged defect's values depend on where its electrons go, and have the Fermi level tied to the valence band's top unless they name the conduction band. Where a strain splits either edge, dipoles and slopes take its mean, while the series takes the highest valence state and the lowest conduction one. Under biaxial strain the crystal is a film on the named plane with a free face, and under uniaxial stress a bar along the named direction with free sides, both by linear elasticity. Slopes are for the printed orientation under each equivalent plane or direction. The series takes at each sign the one that lowers the energy most, as if the defect could turn. Each charge is oriented and turned by itself, so the difference of two charges' printed slopes needn't be a level's. The values hold only for the printed form and its copies under the host's symmetry. Any form on an unlike site or along an unlike bond (basal instead of along c, or the reverse) wasn't strained, though it can lie close in energy and have slopes of the other sign.", "notes": ["By the search it can also take the charge +1, at which it wasn't strained.", "r²SCAN has no value for the charge 0, since its spin was shared out differently.", "r²SCAN has no value for the charge -1, since its spin was shared out differently."], "host_crystal": {"space_group": "P6_3mc", "a_b_c_Å": {"HSE06": [3.249, 3.249, 5.221], "DD-r²SCAN": [3.226, 3.226, 5.176], "r²SCAN": [3.236, 3.236, 5.211], "HSEsol": [3.215, 3.215, 5.167]}, "volume_per_atom_Å3": {"HSE06": 11.94, "DD-r²SCAN": 11.66, "r²SCAN": 11.81, "HSEsol": 11.57}, "bulk_modulus_GPa": {"HSE06": 145, "DD-r²SCAN": 158, "r²SCAN": 150, "HSEsol": 158}, "elastic_constants_in_HSE06_GPa": {"C11": 213, "C12": 121, "C13": 105, "C33": 219, "C44": 43, "C66": 46}, "band_gap_eV": {"HSE06": 2.52, "DD-r²SCAN": 3.41, "r²SCAN": 1.26, "HSEsol": 2.48}, "gap_under_pressure_meV_per_GPa": {"HSE06": 16.1, "DD-r²SCAN": 15.4, "r²SCAN": 10.3, "HSEsol": 14.6}, "dipole_to_add_per_unit_charge_for_the_conduction_band_in_HSE06_eV": [1.6, 1.6, 3.6, 0.0, 0.0, 0.0]}, "states": [{"charge": 0, "net_spin_μB": 2, "structure_in_HSE06": {"point_group_within_0.04_Å": "m", "in_words": "A site of Zn, which in the perfect crystal has 4 neighbours at a mean 1.98 Å, is empty, with 4 O at 2.10 to 2.27 Å from its middle. The largest moments, in μB, are 0.82 on O and 0.82 on O.", "nearest_atoms_Å": ["O -1.72 0.99 -0.69", "O 0.03 -0.02 2.14", "O 1.86 1.07 -0.73", "O 0.00 -2.15 -0.73"]}, "elastic_dipole_eV": {"HSE06": [4.0, 4.4, 4.4, -0.2, 0.3, 0.3], "DD-r²SCAN": [4.2, 4.6, 4.4, -0.2, 0.3, 0.4], "HSEsol": [2.8, 3.2, 3.2, -0.2, 0.3, 0.4]}, "relaxation_volume_Å3": {"HSE06": 4.7, "DD-r²SCAN": 4.5, "HSEsol": 3.1}, "slopes_of_the_formation_energy": {"meV_per_%_of_biaxial_strain": {"(0 0 1)": {"HSE06": -42, "DD-r²SCAN": -43, "HSEsol": -28}}, "meV_per_%_of_strain_under_uniaxial_stress": {"[1 0 0], [0 1 0]": {"HSE06": -9, "DD-r²SCAN": -8, "HSEsol": -4}, "[1 1 0]": {"HSE06": -17, "DD-r²SCAN": -18, "HSEsol": -14}}}}, {"charge": -1, "net_spin_μB": 1, "structure_in_HSE06": {"point_group_within_0.04_Å": "m", "in_words": "A site of Zn, which in the perfect crystal has 4 neighbours at a mean 1.98 Å, is empty, with 4 O at 2.17 to 2.27 Å from its middle. The largest moments, in μB, are 0.82 on O.", "nearest_atoms_Å": ["O -1.77 1.04 -0.70", "O 0.02 -2.05 -0.70", "O 0.02 0.01 2.26", "O 1.86 1.08 -0.73"]}, "elastic_dipole_eV": {"HSE06": [2.3, 2.6, 2.9, 0.1, 0.1, -0.3], "DD-r²SCAN": [2.1, 2.4, 2.5, 0.1, 0.1, -0.2], "HSEsol": [1.4, 1.8, 2.0, 0.1, 0.1, -0.3]}, "relaxation_volume_Å3": {"HSE06": 2.9, "DD-r²SCAN": 2.4, "HSEsol": 1.8}, "relaxation_volume_with_the_Fermi_level_at_the_conduction_band_Å3": {"HSE06": 0.3, "DD-r²SCAN": -0.1, "HSEsol": -0.6}, "slopes_of_the_formation_energy": {"meV_per_%_of_biaxial_strain": {"(0 0 1)": {"HSE06": -21, "DD-r²SCAN": -19, "HSEsol": -12}}, "meV_per_%_of_strain_under_uniaxial_stress": {"[1 0 0], [1 1 0]": {"HSE06": -4, "DD-r²SCAN": -3, "HSEsol": -1}, "[0 1 0]": {"HSE06": -10, "DD-r²SCAN": -9, "HSEsol": -8}}}}, {"charge": -2, "net_spin_μB": 0, "structure_in_HSE06": {"point_group_within_0.1_Å": "3m", "in_words": "A site of Zn, which in the perfect crystal has 4 neighbours at a mean 1.98 Å, is empty, with 3 O at 2.22 Å and 1 O at 2.40 Å from its middle. The host's other largest moves are O by 0.41 Å.", "nearest_atoms_Å": ["O -1.82 1.05 -0.71", "O 1.82 1.05 -0.71", "O 0.00 -2.10 -0.71", "O 0.00 0.00 2.40"]}, "elastic_dipole_eV": {"HSE06": [2.1, 2.1, 1.8, 0.0, 0.0, 0.0], "DD-r²SCAN": [1.6, 1.6, 0.8, 0.0, 0.0, 0.0], "r²SCAN": [0.1, 0.1, -0.4, 0.0, 0.0, 0.0], "HSEsol": [1.6, 1.6, 1.0, 0.0, 0.0, 0.0]}, "relaxation_volume_Å3": {"HSE06": 2.2, "DD-r²SCAN": 1.3, "r²SCAN": -0.1, "HSEsol": 1.5}, "relaxation_volume_with_the_Fermi_level_at_the_conduction_band_Å3": {"HSE06": -3.0, "DD-r²SCAN": -3.6, "r²SCAN": -3.4, "HSEsol": -3.2}, "slopes_of_the_formation_energy": {"meV_per_%_of_biaxial_strain": {"(0 0 1)": {"HSE06": -24, "DD-r²SCAN": -23, "r²SCAN": -5, "HSEsol": -22}}, "meV_per_%_of_strain_under_uniaxial_stress": {"[1 0 0], [1 1 0], [0 1 0]": {"HSE06": -7, "DD-r²SCAN": -6, "r²SCAN": -1, "HSEsol": -6}}}}], "levels": [{"transition": "(0/-1)", "above_the_valence_band_eV": {"HSE06": 0.78, "DD-r²SCAN": 1.25, "HSEsol": 0.67}, "growth_of_its_distance_from_the_valence_band_meV_per_GPa": {"HSE06": -12, "DD-r²SCAN": -13, "HSEsol": -8}, "growth_of_its_distance_from_the_conduction_band_meV_per_GPa": {"HSE06": 28, "DD-r²SCAN": 29, "HSEsol": 23}}, {"transition": "(-1/-2)", "above_the_valence_band_eV": {"HSE06": 1.14, "DD-r²SCAN": 1.62, "HSEsol": 1.03}, "growth_of_its_distance_from_the_valence_band_meV_per_GPa": {"HSE06": -4, "DD-r²SCAN": -6, "HSEsol": -2}, "growth_of_its_distance_from_the_conduction_band_meV_per_GPa": {"HSE06": 21, "DD-r²SCAN": 22, "HSEsol": 17}}], "agreement_of_the_methods": "Each of the defect's volumes and slopes has 3 to 4 methods. Of the 14 that aren't close to zero, they differ on the sign of 1 (the volume of the charge -2), and their range is a median 36% of the largest size. They agree on the order of the charges' volumes.", "series_in_HSE06": {"hydrostatic_pressure": {"volume_change_%": [-1.5, 0.0, 1.5], "pressure_GPa": [2.25, 0.0, -2.1], "band_gap_eV": [2.559, 2.524, 2.489], "charge_0": {"change_in_formation_energy_meV": [54, 0, -74], "mean_distance_from_an_empty_site_of_Zn_to_its_neighbours_Å": [2.146, 2.196, 2.243]}, "charge_-1": {"change_in_formation_energy_meV": [29, 0, -48], "mean_distance_from_an_empty_site_of_Zn_to_its_neighbours_Å": [2.169, 2.218, 2.264]}, "charge_-2": {"change_in_formation_energy_meV": [19, 0, -35], "mean_distance_from_an_empty_site_of_Zn_to_its_neighbours_Å": [2.221, 2.263, 2.307]}, "(0/-1)_above_the_valence_band_eV": [0.753, 0.778, 0.804], "(-1/-2)_above_the_valence_band_eV": [1.126, 1.136, 1.15]}, "biaxial_strain_on_(0 0 1)": {"strain_%": [-2.0, -1.0, 0.0, 1.0, 2.0], "stress_GPa": [-4.88, -2.39, 0.0, 2.27, 4.43], "volume_change_per_unit_strain": 1.04, "band_gap_eV": [2.508, 2.519, 2.524, 2.523, 2.516], "rise_of_the_valence_top_beyond_its_mean_slope_meV": [2, 1, 0, 1, 3], "charge_0": {"change_in_formation_energy_meV": [28, 29, 0, -55, -134], "mean_distance_from_an_empty_site_of_Zn_to_its_neighbours_Å": [2.119, 2.157, 2.196, 2.236, 2.275]}, "charge_-1": {"change_in_formation_energy_meV": [-12, 8, 0, -35, -94], "mean_distance_from_an_empty_site_of_Zn_to_its_neighbours_Å": [2.14, 2.178, 2.218, 2.259, 2.301]}, "charge_-2": {"change_in_formation_energy_meV": [0, 14, 0, -38, -98], "mean_distance_from_an_empty_site_of_Zn_to_its_neighbours_Å": [2.189, 2.225, 2.263, 2.301, 2.331]}, "(0/-1)_above_the_valence_band_eV": [0.738, 0.757, 0.778, 0.798, 0.817], "(-1/-2)_above_the_valence_band_eV": [1.149, 1.142, 1.136, 1.132, 1.133]}, "uniaxial_stress_along_[1 0 0]_unless_another_is_named": {"strain_%": [-1.0, 0.0, 1.0], "stress_GPa": [-1.33, 0.0, 1.3], "volume_change_per_unit_strain": 0.29, "band_gap_eV": [2.506, 2.524, 2.507], "rise_of_the_valence_top_beyond_its_mean_slope_meV": [17, 0, 16], "charge_0": {"direction": ["[1 0 0]", null, "[1 1 0]"], "change_in_formation_energy_meV": [6, 0, -20], "mean_distance_from_an_empty_site_of_Zn_to_its_neighbours_Å": [2.186, 2.196, 2.209]}, "charge_-1": {"direction": ["[1 0 0]", null, "[0 1 0]"], "change_in_formation_energy_meV": [-17, 0, -30], "mean_distance_from_an_empty_site_of_Zn_to_its_neighbours_Å": [2.205, 2.218, 2.226]}, "charge_-2": {"change_in_formation_energy_meV": [-29, 0, -43], "mean_distance_from_an_empty_site_of_Zn_to_its_neighbours_Å": [2.254, 2.263, 2.276]}, "(0/-1)_above_the_valence_band_eV": [0.756, 0.778, 0.769], "(-1/-2)_above_the_valence_band_eV": [1.124, 1.136, 1.123]}}, "run_times": ["HSE06 relaxation and search for lower states of the perfect supercell, in the DFT code (300 atoms): 42 s on one H200.", "HSE06 relaxation and search for lower states, in the DFT code, 3 runs (299 atoms): 48 to 72 s each on one H200.", "HSE06 relaxations and searches for lower states under strain of the perfect supercell, in the DFT code, 5 runs (300 atoms): 83 to 149 s each on one H200.", "HSE06 relaxations and searches for lower states under strain, in the DFT code (299 atoms): 412 s on one H100.", "HSE06 relaxations and searches for lower states under strain, in the DFT code, 2 runs (299 atoms): 329 to 373 s each on one H200.", "DD-r²SCAN relaxation and search for lower states of the perfect supercell, in the DFT code (300 atoms): 66 s on one H200.", "DD-r²SCAN relaxation and search for lower states, in the DFT code, 3 runs (299 atoms): 64 to 100 s each on one H200.", "r²SCAN relaxation and search for lower states of the perfect supercell, in the DFT code (300 atoms): 86 s on 32 vCPUs (AMD EPYC).", "r²SCAN relaxation and search for lower states, in the DFT code, 3 runs (299 atoms): 84 to 355 s each on 32 vCPUs (AMD EPYC).", "HSEsol relaxation and search for lower states of the perfect supercell, in the DFT code (300 atoms): 69 s on one H100.", "HSEsol relaxation and search for lower states, in the DFT code, 3 runs (299 atoms): 63 to 89 s each on one H200."]}